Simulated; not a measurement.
{"formula": "RaBe2H6", "space_group": "C2/c", "property": "band gap", "method": {"name": "HSE06, without phonons or spin–orbit coupling, but for the values that name the coupling", "program": "dft", "known_error": "In our tests on 150 semiconductors to which it gave 1 to 4 eV, HSE06 missed the measured gap by 0.3 eV on average, and was up to about 1 eV too narrow in ionic ones."}, "notes": ["The change that spin–orbit coupling makes to the gap is from HSE06 made self-consistent with it.", "The remaining notes are on the crystal's structure and ground state.", "Nearly all the compounds of Ra from which the hull is built are copies of like elements' compounds, so a missing competing phase is likelier than usual."], "values": {"band_gap_eV": 3.48, "gap_type": "direct", "valence_top_at": "Γ", "conduction_bottom_at": "Γ", "least_direct_gap_eV": 3.48, "band_gap_with_spin_orbit_eV": 3.48, "least_direct_gap_with_spin_orbit_eV": 3.48}, "structure": {"cell": {"a": 9.565, "b": 10.228, "c": 4.322, "beta": 109.34}, "sites": [["Ra", "4e", 0, 0.1947, 0.25], ["Be", "8f", 0.209, 0.4397, 0.9629], ["H", "8f", 0.1344, 0.0612, 0.8973], ["H", "8f", 0.1558, 0.3212, 0.8007], ["H", "8f", 0.1491, 0.4494, 0.2352]], "relaxed_in": "r²SCAN", "starting_structure": "a guess, made by putting other elements into another crystal's structure, with its cell estimated from like compounds, by learned potentials and a fit to DFT's volumes"}, "ground_state": {"method": "r²SCAN", "program": "dft", "energy_above_hull_meV_per_atom": 0, "band_gap_eV": 2.9, "band_gap_with_spin_orbit_eV": 2.91, "magnetic_order": "none"}, "run_times": {"this_property": ["HSE06 single point with band energies, 2 runs (18 atoms): 10 s (24 k-points, bands at 1 k-point) and 21 s (54 k-points, bands at 2 k-points) on 16 vCPUs.", "HSE06+SOC single point with band energies (18 atoms, 24 k-points, bands at 1 k-point): 6.2 min on 32 vCPUs (AMD EPYC).", "Together these used 3.5 vCPU-hours."]}}